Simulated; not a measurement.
{"series": "Adsorption of N2O on the bare nonpolar faces of hexagonal semiconductors", "what_changes": "the compound", "about": "These values are gathered from the members' own records, and the series may have further members that aren't given here. A pair of members is compared in the methods that have both. The methods disagree on it if two put it in opposite orders, each by more than any stated margin, and it's otherwise too close to tell if one is within that margin. Signs are counted likewise. A percentage is null where the mean size is within the margin. Agreement between methods doesn't show that they're right.", "quantities": [{"quantity": "adsorption energy, in eV", "methods_and_checks": ["Plane-wave PAW DFT, with one adsorbate in a periodic slab's cell. A learned potential proposed the poses, r²SCAN+rVV10 relaxed the best, and the other functionals took its lowest structure, which they relaxed again on metals and left as it was elsewhere, so another form may be lower in them. Each value is for the lowest structure found in which the adsorbate stays whole, counted from the clean slab and the free adsorbate, and is negative for binding. A member that reacted in every start, or in effect in its lowest structure, is missing. Reactions weren't searched for and no barrier was calculated, so a member with no remark on a lower product may be only metastable too. Members can also differ in their cell, as each one's coverage shows, and unlike surfaces in their slab's thickness and in how fully they're ended."], "members": [{"member": "bare AlN(10-10)", "note": "1.1 per nm²; O bonded to the surface's Al at 1.80 Å; its class is unchecked against measurements", "r²SCAN+rVV10": -1.77, "rev-vdW-DF2": -1.64, "RPBE-D3": -1.35, "HSE06-D3": -1.84, "ωB97M-V": -1.93}, {"member": "bare GaN(10-10)", "note": "1.0 per nm²; O bonded to the surface's Ga at 1.87 Å; its class is unchecked against measurements", "r²SCAN+rVV10": -1.14, "rev-vdW-DF2": -0.99, "RPBE-D3": -0.73, "HSE06-D3": -1.21, "ωB97M-V": -1.3}, {"member": "bare wurtzite ZnO(10-10)", "note": "0.7 per nm²; N bonded to the surface's Zn at 2.21 Å", "r²SCAN+rVV10": -0.54, "rev-vdW-DF2": -0.41, "RPBE-D3": -0.36, "HSE06-D3": -0.46, "ωB97M-V": -0.46}], "agreement": {"margin": 0.05, "all methods": {"on_each_member's_sign": {"agree": 3, "disagree": 0}, "on_each_pair's_order": {"agree": 3, "disagree": 0}}, "rev-vdW-DF2 against r²SCAN+rVV10": {"on_each_member's_sign": {"agree": 3, "disagree": 0}, "on_each_pair's_order": {"agree": 3, "disagree": 0}, "mean_difference": 0.137, "mean_absolute_difference_as_percent_of_the_mean_size": 11.9, "mean_absolute_difference_in_changes_between_members_as_percent_of_their_mean_size": 1.6}, "RPBE-D3 against r²SCAN+rVV10": {"on_each_member's_sign": {"agree": 3, "disagree": 0}, "on_each_pair's_order": {"agree": 3, "disagree": 0}, "mean_difference": 0.337, "mean_absolute_difference_as_percent_of_the_mean_size": 29.3, "mean_absolute_difference_in_changes_between_members_as_percent_of_their_mean_size": 19.5}, "HSE06-D3 against r²SCAN+rVV10": {"on_each_member's_sign": {"agree": 3, "disagree": 0}, "on_each_pair's_order": {"agree": 3, "disagree": 0}, "mean_difference": -0.02, "mean_absolute_difference_as_percent_of_the_mean_size": 6.4, "mean_absolute_difference_in_changes_between_members_as_percent_of_their_mean_size": 12.2}, "ωB97M-V against r²SCAN+rVV10": {"on_each_member's_sign": {"agree": 3, "disagree": 0}, "on_each_pair's_order": {"agree": 3, "disagree": 0}, "mean_difference": -0.08, "mean_absolute_difference_as_percent_of_the_mean_size": 11.6, "mean_absolute_difference_in_changes_between_members_as_percent_of_their_mean_size": 19.5}}}]}